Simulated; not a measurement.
{"reaction": "Mo((CH3)3CN)2(N(CH3)2)2 + SiH2Cl2 → Mo((CH3)3CN)2(N(CH3)2)Cl + SiH2ClN(CH3)2", "what": "Exchange of ligands in the gas: N(CH3)2 on Mo changes places with Cl on the Si of SiH2Cl2.", "abbreviations": {"(CH3)3CN": "tert-butylimido, bound by N"}, "about": "One reaction of two uncharged molecules in the gas. The first is a precursor for atomic layer or chemical vapour deposition, a fragment of one or the product of its earlier exchanges, and the other a co-reactant, etchant, by-product or radical that it may meet. Such reactions run where doses overlap, and are only analogues of those on a surface. The reaction was listed by rule, so the same pair may react faster in another way, and its molecules may never have been made. Each is taken as a monomer, though some, such as BH3 and many of Al's, dimerise. Formulas show which atoms are joined, and no multiple bonds.", "method": {"program": "PySCF 2.15.1, in Gaussian basis sets with density fitting. Elements beyond Kr have scalar-relativistic core potentials, and lighter ones no relativity.", "search": "The learned potential OrbMol-v2 searched each molecule's shapes, conformers and spins. It sought the path from random guesses with the bonds half made, and by drawing the free molecules together, and followed each saddle down on both sides. Isomers of one complex are taken to interconvert freely.", "structures": "The lowest few forms of each molecule and the lowest path's saddles were relaxed in ωB97X-D3(BJ), in def2-TZVP with def2-SVP on C and H. So were that path's intermediates, and the reactants' complex and the deepest one where the potential binds them by over 34 kJ/mol, in one whole spin. That functional also gave the harmonic vibrations (by finite differences), the dipoles, the Mayer bond orders and the Hirshfeld charges, whose free atoms are spherical, spin-restricted Hartree–Fock ones.", "energies": "Single points on those structures in def2-TZVPD, with no counterpoise correction. ωB97M-V is the main method, and each molecule has the spin that is lowest in it. Open shells are unrestricted, and so is a singlet saddle, pair's complex or molecule with a partly filled d shell, where ωB97X-D3(BJ) finds that lower. Those states were tested for stability only in that functional, from which the others start. The d⁰ molecules of Cr, Ru and Os were tested too, unless a doubt says otherwise, but are taken as open shells only where all four functionals prefer that by 8 kJ/mol or more, since exact exchange favours it. Other singlet molecules are restricted and untested. r²SCAN has no exact exchange, and usually puts barriers too low. Spin–orbit coupling is left out, but for the levels of free O, OH and halogen atoms, which are from separate first-order PBE0 runs in our DFT code.", "thermal_terms": "Ideal gases at 1 bar, of rigid rotors with unscaled harmonic vibrations, each in one conformer. The entropy of modes under about 100 cm⁻¹ is damped by Grimme's formula. All the methods share these terms.", "rates": "Transition-state theory from the free reactants over each saddle, with Eckart's tunnelling. That is in series with their meeting, as hard spheres 5 Å across, and with the products' parting, by detailed balance with such a meeting (or for a single product, with its falling apart at kT/h). They're forward rates, in the limit of high pressure, with any complex in a steady state. An error of 10 kJ/mol changes one eightfold at 300 °C. The shared entropies' error can be tenfold too, and isn't in the spread."}, "known_errors": ["Against measurements on small molecules, ωB97M-V missed three of our five marks. Its reaction enthalpies are off by 7 kJ/mol on average (8%) in 27 cases with no transition metal, which passed, and by 20 (24%) in 14 with one, which missed. Its 16 rates of abstraction are off threefold on average, which passed. Its 12 other rates are off twentyfold, and their changes between like cases by 106%, which missed. The worst are its only two of transition metals: Ti(NMe2)4 with NH3 is ten million times too slow, for no known reason, and Fe(CO)4 with H2, which changes spin, 20,000 times too fast. Its 20 activation energies are off by 7 kJ/mol (42%), which missed. In that order CCSD(T), which lacks that Ti case, is off by 6%, 16%, elevenfold, eightfold and 21%. Four more cases have no calculated rate. Nearly all the rates are of silanes and germanes, and none is of Mo, W, Ru, Rh or Ir, nor of an exchange between centres, a silylation, an addition to an oxo or a transfer of O.", "In 47 random cases with a rate, most of them small, a separate search from other random starts gave one over ten times higher in 1 (2%), by 300,000 times, and over ten times lower in 2.", "DFT refines only the potential's lowest saddle for a stage, unless that fails. "], "molecules": {"Mo((CH3)3CN)2(N(CH3)2)2": {"spin": "singlet", "reacting_bonds": ["Mo–N 1.96 Å, order 0.81"], "charges_e": ["Mo +0.76"], "dipole_D": 0.44, "symmetry_number": 2}, "SiH2Cl2": {"spin": "singlet", "reacting_bonds": ["Si–Cl 2.04 Å, order 1.18"], "charges_e": ["Si +0.35"], "dipole_D": 1.23, "symmetry_number": 2}, "Mo((CH3)3CN)2(N(CH3)2)Cl": {"spin": "singlet", "reacting_bonds": ["Mo–Cl 2.32 Å, order 0.90"], "charges_e": ["Mo +0.72"], "dipole_D": 4.26, "symmetry_number": 1}, "SiH2ClN(CH3)2": {"spin": "singlet", "reacting_bonds": ["Si–N 1.70 Å, order 1.21"], "charges_e": ["Si +0.36"], "dipole_D": 2.21, "symmetry_number": 1}}, "reaction_enthalpy_at_298_K_kJ_mol": {"ωB97M-V": -56.6, "PW6B95-D3(BJ)": -57.9, "PBE0-D3(BJ)": -55.9, "r²SCAN-D4": -56.0, "range": "2.0 kJ/mol, 4% of their mean size", "signs": "agree"}, "of_which_zero_point_kJ_mol": 4.5, "reaction_entropy_at_298_K_J_mol_K": 3.7, "ωB97M-V_reaction_free_energy_at_1_bar_kJ_mol": {"100 °C": -58.1, "200 °C": -58.7, "300 °C": -59.2, "400 °C": -59.7}, "paths": [{"whole_spin": "singlet", "tries": 224, "path": "The lowest found. A lower one may exist.", "stages": [{"saddle_between": "the reactants' complex and the products' complex, by descents on the potential, whose saddle is like this one", "imaginary_mode_cm-1": "128i", "enthalpy_over_the_free_reactants_at_298_K_kJ_mol": {"ωB97M-V": -7.0, "PW6B95-D3(BJ)": -14.3, "PBE0-D3(BJ)": -3.7, "r²SCAN-D4": 3.3, "range": "17.6 kJ/mol, of values near zero", "signs": "differ"}, "of_which_zero_point_kJ_mol": 12.9, "entropy_at_298_K_J_mol_K": -238.2, "parting": ["Mo–N 2.22 Å, order 0.38", "Si–Cl 2.27 Å, order 0.75"], "forming": ["Mo–Cl 2.75 Å, order 0.42", "Si–N 1.91 Å, order 0.76"], "other_bonds_between_the_two": ["Mo–Cl 3.20 Å, order 0.20"], "charge_on_the_first_reactants_atoms_e": 0.18, "structure_Å": "Mo 0.00 0.00 0.00; C -1.21 3.56 -0.72; H -1.37 4.53 -1.21; H -0.49 3.69 0.10; H -2.16 3.22 -0.30; C -0.68 2.53 -1.74; C -1.72 2.29 -2.84; H -1.34 1.58 -3.59; H -2.64 1.87 -2.41; H -1.96 3.23 -3.35; C 0.64 3.02 -2.35; H 1.06 2.26 -3.02; H 0.48 3.95 -2.92; H 1.38 3.23 -1.56; N -0.46 1.29 -1.03; C 2.16 2.56 1.49; H 1.64 3.05 0.66; H 1.44 2.46 2.32; H 2.99 3.19 1.82; C 2.66 1.17 1.06; C 3.59 1.29 -0.16; H 4.45 1.94 0.07; H 3.98 0.30 -0.44; H 3.05 1.71 -1.02; C 3.39 0.49 2.22; H 3.71 -0.53 1.93; H 4.29 1.06 2.52; H 2.73 0.40 3.10; N 1.52 0.36 0.71; C 0.36 -0.95 -2.95; H -0.67 -0.60 -3.10; H 1.04 -0.11 -3.10; H 0.58 -1.74 -3.69; N 0.52 -1.47 -1.58; C 1.90 -1.99 -1.47; H 2.04 -2.83 -2.17; H 2.61 -1.19 -1.75; H 2.12 -2.31 -0.45; C -2.64 0.66 1.29; H -2.82 0.97 0.25; H -3.35 -0.15 1.52; H -2.87 1.52 1.95; N -1.27 0.24 1.46; C -0.97 -0.14 2.83; H 0.10 -0.36 2.95; H -1.54 -1.05 3.13; H -1.24 0.67 3.52; Cl -0.06 -2.61 0.87; Si -0.73 -2.89 -1.28; H -1.36 -4.13 -0.77; H -0.37 -3.42 -2.64; Cl -2.40 -1.62 -1.36"}], "lowest_complexes_found": [{"what": "the reactants' complex", "enthalpy_over_the_free_reactants_at_298_K_kJ_mol": {"ωB97M-V": -36.6, "PW6B95-D3(BJ)": -39.5, "PBE0-D3(BJ)": -34.2, "r²SCAN-D4": -26.5, "range": "13.0 kJ/mol, 38% of their mean size", "signs": "agree"}, "entropy_at_298_K_J_mol_K": -215.9, "parting": ["Mo–N 2.12 Å, order 0.56", "Si–Cl 2.11 Å, order 0.94"], "forming": ["Mo–Cl 3.07 Å, order 0.25", "Si–N 2.02 Å, order 0.57"], "charge_on_the_first_reactants_atoms_e": 0.29}]}], "rates": {"°C": [100, 200, 300, 400], "log10_rate_constant_cm3_per_molecule_and_s": {"ωB97M-V": [-17.8, -17.8, -17.7, -17.6], "PW6B95-D3(BJ)": [-16.8, -17.0, -17.0, -17.0], "PBE0-D3(BJ)": [-18.3, -18.1, -18.0, -17.8], "r²SCAN-D4": [-19.2, -18.9, -18.6, -18.4], "range": [2.4, 1.9, 1.6, 1.4]}, "ωB97M-V_log10_chance_per_collision": [-8.2, -8.2, -8.2, -8.1], "ωB97M-V_limited_at_300_°C_by": "a saddle", "ωB97M-V_tunnelling_factor_at_the_highest_saddle": [1.0, 1.0, 1.0, 1.0]}, "doubts": ["Some of these results are doubtful; see the notes after them."], "notes_on_the_results": {"doubts": ["Its highest saddle lies below the free reactants in electronic energy, where transition-state theory overstates the rate. No barrier was sought on the way into the complex before it."]}, "run_times": ["search over shapes, conformers and spins, with the learned potential OrbMol-v2, 2 runs (39 to 47 atoms): 149 to 395 s each on 16 vCPUs (AMD EPYC, Intel Xeon).", "ωB97X-D3(BJ) relaxations and vibrations, and single points in four functionals, in PySCF, 2 runs (39 to 47 atoms): 5,830 to 9,578 s each on 32 vCPUs (AMD EPYC, Intel Xeon).", "search over shapes, conformers and spins, with the learned potential OrbMol-v2, 2 runs (5 to 13 atoms): 13 to 32 s each on 4 vCPUs (AMD EPYC, Intel Xeon).", "ωB97X-D3(BJ) relaxations and vibrations, and single points in four functionals, in PySCF (5 atoms): 66 s on 4 vCPUs (AMD EPYC).", "ωB97X-D3(BJ) relaxations and vibrations, and single points in four functionals, in PySCF (13 atoms): 227 s on 8 vCPUs (Intel Xeon).", "search for a reaction's path, with the learned potential OrbMol-v2 (52 atoms): 5,364 s on 16 vCPUs (AMD EPYC).", "ωB97X-D3(BJ) saddle search and vibrations, and single points in four functionals, in PySCF (52 atoms): 31,016 s on 32 vCPUs (AMD EPYC).", "ωB97X-D3(BJ) relaxation of a complex, its vibrations, and single points in four functionals, in PySCF (52 atoms): 40,527 s on 32 vCPUs (AMD EPYC).", "search for a reaction's path, with the learned potential OrbMol-v2 (52 atoms): 3,025 s on 32 vCPUs (AMD EPYC)."]}